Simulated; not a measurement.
{"series": "Reactions of RuF5 in the gas: insertion at Ru–F", "what_changes": "the other molecule", "about": "These values are gathered from the members' own records, and the series may have further members that aren't given here. A pair of members is compared in the methods that have both. The methods disagree on it if two put it in opposite orders, each by more than any stated margin, and it's otherwise too close to tell if one is within that margin. Signs are counted likewise. A percentage is null where the mean size is within the margin. Agreement between methods doesn't show that they're right.", "quantities": [{"quantity": "the reaction's enthalpy at 298 K, in kJ/mol", "methods_and_checks": ["Single points in def2-TZVPD in PySCF, on ωB97X-D3(BJ) structures (or in a few cases ωB97X-V's) that the learned potential OrbMol-v2 proposed, with harmonic thermal terms. Each is one reaction of free molecules in the gas, which was listed by rule, and the pair may react faster in another way. Against measurements on small molecules, ωB97M-V missed three of our five marks. Its reaction enthalpies are off by 7 kJ/mol on average (8%) in 27 cases with no transition metal, which passed, and by 20 (24%) in 14 with one, which missed. Its 16 rates of abstraction are off threefold on average, which passed. Its 12 other rates are off twentyfold, and their changes between like cases by 106%, which missed. The worst are its only two of transition metals: Ti(NMe2)4 with NH3 is ten million times too slow, for no known reason, and Fe(CO)4 with H2, which changes spin, 20,000 times too fast. Its 20 activation energies are off by 7 kJ/mol (42%), which missed. In that order CCSD(T), which lacks that Ti case, is off by 6%, 16%, elevenfold, eightfold and 21%. Four more cases have no calculated rate. Nearly all the rates are of silanes and germanes, and none is of Mo, W, Ru, Rh or Ir, nor of an exchange between centres, a silylation, an addition to an oxo or a transfer of O."], "members": [{"member": "RuF5 + SiCl2 → Ru(SiCl2F)F4 (RuF5 as a quartet) (Ru(SiCl2F)F4 as a quartet)", "note": "Its own record has doubts.", "ωB97M-V": -430.2, "PW6B95-D3(BJ)": -422.5, "PBE0-D3(BJ)": -423.2, "r²SCAN-D4": -410.5}, {"member": "RuF5 + SiF2 → Ru(SiF3)F4 (RuF5 as a quartet) (Ru(SiF3)F4 as a quartet)", "note": "Its own record has doubts.", "ωB97M-V": -413.1, "PW6B95-D3(BJ)": -408.9, "PBE0-D3(BJ)": -412.4, "r²SCAN-D4": -405.6}], "agreement": {"margin": 4.0, "all methods": {"on_each_member's_sign": {"agree": 2, "disagree": 0}, "on_each_pair's_order": {"agree": 1, "disagree": 0}}, "PW6B95-D3(BJ) against ωB97M-V": {"on_each_member's_sign": {"agree": 2, "disagree": 0}, "on_each_pair's_order": {"agree": 1, "disagree": 0}, "mean_difference": 5.95, "mean_absolute_difference_as_percent_of_the_mean_size": 1.4, "mean_absolute_difference_in_changes_between_members_as_percent_of_their_mean_size": 20.5}, "PBE0-D3(BJ) against ωB97M-V": {"on_each_member's_sign": {"agree": 2, "disagree": 0}, "on_each_pair's_order": {"agree": 1, "disagree": 0}, "mean_difference": 3.85, "mean_absolute_difference_as_percent_of_the_mean_size": 0.9, "mean_absolute_difference_in_changes_between_members_as_percent_of_their_mean_size": 36.8}, "r²SCAN-D4 against ωB97M-V": {"on_each_member's_sign": {"agree": 2, "disagree": 0}, "on_each_pair's_order": {"agree": 1, "disagree": 0}, "mean_difference": 13.6, "mean_absolute_difference_as_percent_of_the_mean_size": 3.2, "mean_absolute_difference_in_changes_between_members_as_percent_of_their_mean_size": 71.3}}}]}